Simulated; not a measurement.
{"material": "P6₃/mmc SrCuAs(10-12) on I-42d MgGeAs₂(110)", "family": "junctions of semiconductors and insulators", "design": {"substrate": "MgGeAs2", "film": "SrCuAs", "fit": 1}, "method": "One abrupt interface between two stoichiometric slabs in vacuum, at 0 K, with the film strained to the substrate. Indices are on the axes of each space group's standard setting. Each crystal was relaxed beforehand in r²SCAN+rVV10 in VASP. The learned potential PET-MAD ranked its faces and endings, and with D3 chose the arrangement, and but for magnetic metals and some other magnets set the film's thinning and inner displacements and each slab's far face, which DFT holds as they are. r²SCAN+rVV10 in our DFT code (PAW, 480 eV, dipole correction) relaxed up to 6 Å on each side of the interface, and the same atoms of each slab alone, for up to three pairs of endings. The values are those of the pair with the highest work of separation less the cost of its two cuts, which is the potential's less what the bare slabs gain in DFT. Band edges are those of the unstrained bulk crystals in HSE06, plus any spin–orbit shift from r²SCAN in VASP, lined up by the atoms' potentials in each slab's middle, and followed to the interface along any field there.", "check_against_measurements": {"summary": "The valence offsets were compared with published measurements on 103 pairs, whatever face was measured, and the conduction offsets on 40, many of them derived from measured gaps. They were 0.91 and 0.93 eV off (root mean square). Half of the valence offsets were within 0.38 eV, but 19 missed by over 1 eV, and the worst by 3.9 eV. Sorted afterwards, those with a face that is said to be made neutral by a partly filled plane, or with a warning of a field, did no better than predicting no change, and those with a gap of over 6 eV were about 1.2 eV off. The work and the dipole are unchecked. About a fifth of the library was added after this comparison: most of its magnets, ordered alloys and semimetals, every crystal of over 24 atoms, and those with Pr, Nd or a noble gas.", "properties": {"valence offset": {"bar": "missed, with a mean error in a change of 0.92 eV, against a bar of 0.35 and 1.76 for predicting no change", "least_change_taken_as_resolved": "0.95 eV"}, "conduction offset": {"bar": "missed, with a mean error in a change of 0.70 eV, against a bar of 0.35 and 1.42 for predicting no change", "least_change_taken_as_resolved": "0.95 eV"}}}, "known_limit": "Our DFT code often warns that a k-mesh, which is shifted off Γ, lacks the crystal's symmetry. For 107 bulk crystals with that warning, the HSE06 gaps were within 0.1 eV of VASP's. Its effect on the slabs is untested.", "warnings": ["Nothing tests how far the two crystals would react in time, or whether this interface could be grown. Other faces, endings or oxygen contents can give very different values."], "caution": "Some of these results are doubtful; see the notes after them.", "substrate": {"formula": "MgGeAs2", "space_group": "I-42d", "lattice_lengths_A": [5.944, 5.944, 11.071], "face": "(110)", "cells_in_the_ending": 1, "outer_planes_before_relaxing": "MgGeAs₂, MgGeAs₂ at 2.2 Å", "on_the_relaxed_bare_face": "each element's outermost atom lies at a depth of 0.0 Å for As, 0.8 Å for Mg and 0.9 Å for Ge", "hse06_gap_eV": 1.51, "r2scan_rvv10_gap_without_spin_orbit_coupling_eV": 1.25, "spin_orbit_coupling_included": true, "bare_ionisation_energy_eV": 5.35, "bare_electron_affinity_eV": 3.84}, "film": {"formula": "SrCuAs", "space_group": "P6_3/mmc", "lattice_lengths_A": [4.242, 4.242, 8.512], "face": "(10-12)", "cells_in_the_ending": 1, "outer_planes_before_relaxing": "CuAs, Sr₂ at 0.5 Å, CuAs at 0.9 Å, CuAs at 2.8 Å", "on_the_relaxed_bare_face": "each element's outermost atom lies at a depth of 0.0 Å for As, 0.1 Å for Cu and 0.2 Å for Sr", "note": "The lattice lengths are the unstrained crystal's, and the bare levels the strained film's.", "hse06_gap_eV": 0.52, "r2scan_rvv10_gap_without_spin_orbit_coupling_eV": 0.11, "spin_orbit_coupling_included": true, "bare_ionisation_energy_eV": 3.23, "bare_electron_affinity_eV": 2.71}, "fit": "2 cells of SrCuAs(10-12) on 2 of MgGeAs₂(110), with [1-210] along [1-10], in 93.1 Å² and 184 atoms; the film is strained by −0.9% and −1.6% in the plane and +0.9% along its normal", "values": {"valence_offset_eV": 0.75, "conduction_offset_eV": -0.24, "work_of_separation_J_per_m2": 1.28, "shortest_distance_across_A": 2.38, "interface_dipole_eV": -1.37, "alignment": "straddling (type I), with the lower conduction edge in SrCuAs and the higher valence edge in SrCuAs"}, "standard_errors": {}, "definitions": {"valence_offset_eV": "The film's valence edge less the substrate's.", "conduction_offset_eV": "The film's conduction edge less the substrate's.", "work_of_separation_J_per_m2": "The energy to part the interface into two relaxed slabs, with the film still strained.", "shortest_distance_across_A": "The shortest distance between an atom of the substrate and one of the film.", "interface_dipole_eV": "How far joining raises the film's levels against the substrate's, from where a common vacuum level puts them."}, "search": ["the learned potential PET-MAD, with D3's dispersion, relaxed 32 placings, and has a work of separation of 1.32 J/m² for this one", "MgGeAs₂ ends, before relaxing and in one cell of its face, in MgGeAs₂, MgGeAs₂ at 2.2 Å", "SrCuAs ends, before relaxing and in one cell of its face, in CuAs, Sr₂ at 0.5 Å, CuAs at 0.9 Å, CuAs at 2.8 Å"], "other_endings": [], "bonding": "shortest distance across 2.38 Å (Cu–As, the film's atom first); contacts within 1.17 times their covalent radii and 0.7 Å of both atoms' shortest: Cu–As 2.1 per nm² at 2.38–2.58 Å, As–Ge 1.1 per nm² at 2.48 Å, Cu–Ge 1.1 per nm² at 2.60 Å, As–Mg 2.1 per nm² at 2.61–2.90 Å, Cu–Mg 2.1 per nm² at 2.83–2.90 Å, Sr–As 3.2 per nm² at 2.94–3.22 Å", "structure": {"cell_A": [[5.084, 6.695, 0.0], [-8.817, 6.695, 0.0], [0.0, 0.0, 57.6]], "symbols": "As Mg Ge As As Mg Ge As As Mg Ge As As Mg Ge As As Mg Ge As As Mg Ge As As Mg Ge As As Mg Ge As As Mg Ge As As Mg Ge As As Mg Ge As As Mg Ge As As Mg Ge As As Mg Ge As As Mg Ge As As Mg Ge As As Mg Ge As As Mg Ge As As Mg Ge As As Mg Ge As As Mg Ge As As Mg Ge As Cu As Sr Sr Cu As Cu As Sr Sr Cu As Cu As Sr Sr Cu As Cu As Sr Sr Cu As Cu As Sr Sr Cu As Cu As Sr Sr Cu As Cu As Sr Sr Cu As Cu As Sr Sr Cu As Cu As Sr Sr Cu As Cu As Sr Sr Cu As Cu As Sr Sr Cu As Cu As Sr Sr Cu As Cu As Sr Sr Cu As Cu As Sr Sr Cu As Cu As Sr Sr Cu As Cu As Sr Sr Cu As", "substrate_atoms": 88, "positions_from_the_learned_potential_A": [[-6.35, 7.33, 6.78], [-6.0, 9.78, 7.56], [-1.38, 6.54, 7.65], [-3.6, 10.88, 7.15], [-2.93, 7.57, 9.16], [1.56, 6.7, 9.18], [-0.91, 3.31, 9.28], [1.39, 4.11, 9.44], [-3.94, 10.78, 11.3], [-1.88, 6.69, 11.41], [-6.25, 10.05, 11.42], [-6.37, 7.61, 11.48], [1.5, 4.27, 13.41], [-0.93, 3.35, 13.51], [1.61, 6.7, 13.51], [-3.03, 7.45, 13.61], [-6.51, 7.45, 15.51], [-6.28, 10.04, 15.61], [-1.87, 6.7, 15.61], [-3.84, 10.96, 15.72], [-2.91, 7.61, 17.61], [1.61, 6.7, 17.71], [-0.93, 3.35, 17.71], [1.38, 4.1, 17.82], [-3.96, 10.8, 19.71], [-1.87, 6.7, 19.81], [-6.28, 10.04, 19.81], [-6.38, 7.61, 19.92], [1.5, 4.27, 21.81], [-0.93, 3.35, 21.92], [1.61, 6.7, 21.92], [-3.03, 7.45, 22.02], [-6.61, 7.55, 23.82], [2.44, 3.46, 24.13], [-1.8, 6.65, 23.98], [-3.91, 11.02, 24.05], [-2.91, 7.58, 25.88], [1.46, 6.79, 26.4], [-0.89, 3.37, 26.27], [1.44, 4.15, 26.48], [-3.76, 10.56, 27.99], [-8.51, 6.54, 28.14], [-6.03, 9.63, 28.19], [-5.96, 7.24, 28.1], [0.6, 7.33, 6.78], [0.95, 9.78, 7.56], [-8.33, 6.54, 7.65], [-1.73, 4.19, 7.15], [-1.06, 0.88, 9.16], [-5.39, 6.7, 9.18], [-2.78, 10.01, 9.28], [-0.48, 10.81, 9.44], [-2.07, 4.09, 11.3], [5.07, 6.69, 11.41], [-4.39, 3.35, 11.42], [0.58, 7.61, 11.48], [-5.45, 4.27, 13.41], [-2.8, 10.04, 13.51], [-5.34, 6.7, 13.51], [3.92, 7.45, 13.61], [0.44, 7.45, 15.51], [0.68, 10.04, 15.61], [-3.73, 13.39, 15.61], [-1.97, 4.27, 15.72], [-1.04, 0.92, 17.61], [-5.34, 6.7, 17.71], [-2.8, 10.04, 17.71], [-0.49, 10.8, 17.82], [-2.1, 4.1, 19.71], [-3.73, 13.39, 19.81], [0.68, 10.04, 19.81], [0.57, 7.61, 19.92], [-5.45, 4.27, 21.81], [-2.8, 10.04, 21.92], [-5.34, 6.7, 21.92], [3.92, 7.45, 22.02], [0.49, 7.36, 23.97], [0.78, 9.95, 23.95], [5.0, 6.73, 24.07], [-1.87, 4.24, 24.19], [-1.09, 0.92, 26.17], [-5.32, 6.63, 25.79], [-2.74, 9.98, 25.92], [-0.45, 10.76, 26.07], [-2.13, 4.17, 28.31], [-2.44, 6.97, 28.34], [-4.55, 3.52, 28.22], [0.24, 7.76, 28.56], [-0.25, 10.43, 50.61], [0.25, 2.14, 50.82], [2.29, 8.5, 50.61], [-3.59, 10.32, 50.41], [4.68, 6.68, 49.98], [-0.98, 8.35, 50.08], [-2.25, 4.03, 48.19], [-2.82, 12.38, 48.14], [2.8, 5.47, 47.66], [-0.33, 10.49, 47.6], [-3.49, 10.25, 47.2], [2.16, 8.6, 47.24], [3.44, 7.63, 45.35], [-4.79, 5.96, 45.35], [-2.86, 12.41, 44.88], [0.28, 7.39, 44.88], [-0.34, 10.5, 44.41], [2.8, 5.48, 44.41], [-7.31, 7.88, 42.54], [0.91, 9.55, 42.54], [-2.25, 9.31, 42.08], [3.43, 7.64, 42.08], [0.27, 7.4, 41.61], [-2.87, 12.42, 41.61], [-1.62, 11.47, 39.74], [-1.02, 3.1, 39.74], [0.9, 9.56, 39.27], [-4.78, 11.23, 39.27], [3.42, 7.64, 38.8], [-2.26, 9.32, 38.8], [-3.55, 5.02, 36.93], [4.67, 6.69, 36.93], [1.51, 6.45, 36.47], [-1.62, 11.47, 36.47], [-4.78, 11.24, 36.0], [0.9, 9.56, 36.0], [2.16, 8.64, 34.11], [-6.04, 6.93, 34.19], [4.67, 6.73, 33.7], [-1.0, 8.34, 33.66], [-1.61, 11.46, 33.28], [1.5, 6.48, 33.22], [0.24, 2.2, 31.37], [-0.39, 10.48, 31.43], [-3.52, 10.3, 30.94], [2.26, 8.66, 30.76], [-1.13, 8.38, 30.43], [4.7, 6.72, 30.65], [-2.79, 7.08, 50.61], [2.79, 5.48, 50.82], [-0.25, 5.15, 50.61], [-6.13, 6.97, 50.41], [2.14, 3.33, 49.98], [-3.52, 5.0, 50.08], [0.29, 7.38, 48.19], [-5.36, 9.03, 48.14], [0.26, 2.13, 47.66], [-2.87, 7.14, 47.6], [-6.03, 6.9, 47.2], [-0.38, 5.25, 47.24], [0.9, 4.28, 45.35], [-2.24, 9.31, 45.35], [-5.4, 9.07, 44.88], [-2.27, 4.05, 44.88], [-2.88, 7.16, 44.41], [0.25, 2.13, 44.41], [-4.77, 11.22, 42.54], [-1.63, 6.21, 42.54], [-4.79, 5.96, 42.08], [0.89, 4.29, 42.08], [-2.27, 4.05, 41.61], [-5.41, 9.07, 41.61], [-4.16, 8.12, 39.74], [1.52, 6.45, 39.74], [-1.64, 6.21, 39.27], [-7.32, 7.88, 39.27], [0.88, 4.3, 38.8], [-4.8, 5.97, 38.8], [-1.0, 8.37, 36.93], [2.13, 3.35, 36.93], [-1.03, 3.11, 36.47], [-4.16, 8.13, 36.47], [-7.33, 7.89, 36.0], [-1.64, 6.22, 36.0], [-0.38, 5.29, 34.12], [-3.51, 10.25, 34.16], [2.13, 3.38, 33.68], [-3.54, 5.0, 33.63], [-4.15, 8.1, 33.2], [-1.02, 3.16, 33.21], [2.77, 5.56, 31.38], [-2.95, 7.06, 31.26], [-6.16, 6.97, 31.01], [-0.32, 5.3, 30.69], [-3.93, 5.07, 30.07], [2.15, 3.42, 30.55]], "relaxed_positions_A": [[-6.35, 7.33, 6.78], [-6.0, 9.78, 7.56], [-1.38, 6.54, 7.65], [-3.6, 10.88, 7.15], [-2.93, 7.57, 9.16], [1.56, 6.7, 9.18], [-0.91, 3.31, 9.28], [1.39, 4.11, 9.44], [-3.94, 10.78, 11.3], [-1.88, 6.69, 11.41], [-6.25, 10.05, 11.42], [-6.37, 7.61, 11.48], [1.5, 4.27, 13.41], [-0.93, 3.35, 13.51], [1.61, 6.7, 13.51], [-3.03, 7.45, 13.61], [-6.51, 7.45, 15.51], [-6.28, 10.04, 15.61], [-1.87, 6.7, 15.61], [-3.84, 10.96, 15.72], [-2.91, 7.61, 17.61], [1.61, 6.7, 17.71], [-0.93, 3.35, 17.71], [1.38, 4.1, 17.82], [-3.96, 10.8, 19.71], [-1.87, 6.7, 19.81], [-6.28, 10.04, 19.81], [-6.38, 7.61, 19.92], [1.5, 4.27, 21.81], [-0.93, 3.35, 21.92], [1.61, 6.7, 21.92], [-3.03, 7.45, 22.02], [-6.62, 7.56, 23.81], [2.43, 3.46, 24.14], [-1.78, 6.63, 23.96], [-3.9, 10.99, 24.05], [-2.89, 7.54, 25.85], [1.45, 6.78, 26.41], [-0.88, 3.38, 26.27], [1.43, 4.14, 26.5], [-3.76, 10.56, 27.98], [-8.45, 6.52, 28.14], [-6.03, 9.64, 28.22], [-5.88, 7.25, 28.09], [0.6, 7.33, 6.78], [0.95, 9.78, 7.56], [-8.33, 6.54, 7.65], [-1.73, 4.19, 7.15], [-1.06, 0.88, 9.16], [-5.39, 6.7, 9.18], [-2.78, 10.01, 9.28], [-0.48, 10.81, 9.44], [-2.07, 4.09, 11.3], [5.07, 6.69, 11.41], [-4.39, 3.35, 11.42], [0.58, 7.61, 11.48], [-5.45, 4.27, 13.41], [-2.8, 10.04, 13.51], [-5.34, 6.7, 13.51], [3.92, 7.45, 13.61], [0.44, 7.45, 15.51], [0.68, 10.04, 15.61], [-3.73, 13.39, 15.61], [-1.97, 4.27, 15.72], [-1.04, 0.92, 17.61], [-5.34, 6.7, 17.71], [-2.8, 10.04, 17.71], [-0.49, 10.8, 17.82], [-2.1, 4.1, 19.71], [-3.73, 13.39, 19.81], [0.68, 10.04, 19.81], [0.57, 7.61, 19.92], [-5.45, 4.27, 21.81], [-2.8, 10.04, 21.92], [-5.34, 6.7, 21.92], [3.92, 7.45, 22.02], [0.52, 7.37, 23.97], [0.78, 9.96, 23.96], [5.0, 6.73, 24.08], [-1.89, 4.21, 24.2], [-1.09, 0.92, 26.19], [-5.3, 6.64, 25.74], [-2.76, 9.95, 25.92], [-0.47, 10.77, 26.11], [-2.18, 4.21, 28.34], [-2.69, 7.1, 28.42], [-4.5, 3.4, 28.17], [0.18, 7.72, 28.57], [-0.22, 10.43, 50.63], [0.28, 2.14, 50.83], [2.32, 8.5, 50.63], [-3.56, 10.32, 50.43], [4.72, 6.68, 50.0], [-0.95, 8.35, 50.1], [-2.22, 4.03, 48.21], [-2.78, 12.38, 48.16], [2.84, 5.48, 47.68], [-0.3, 10.49, 47.61], [-3.45, 10.25, 47.22], [2.2, 8.6, 47.25], [3.47, 7.64, 45.37], [-4.75, 5.96, 45.37], [-2.83, 12.42, 44.9], [0.31, 7.4, 44.9], [-0.31, 10.51, 44.43], [2.83, 5.49, 44.43], [-7.28, 7.88, 42.56], [0.94, 9.56, 42.56], [-2.22, 9.32, 42.09], [3.46, 7.64, 42.09], [0.3, 7.4, 41.63], [-2.83, 12.42, 41.63], [-1.58, 11.47, 39.76], [-0.99, 3.11, 39.76], [0.94, 9.56, 39.29], [-4.74, 11.23, 39.29], [3.45, 7.65, 38.82], [-2.22, 9.32, 38.82], [-3.51, 5.02, 36.95], [4.71, 6.7, 36.95], [1.55, 6.46, 36.48], [-1.59, 11.48, 36.48], [-4.75, 11.24, 36.02], [0.93, 9.57, 36.02], [2.17, 8.64, 34.12], [-6.03, 6.93, 34.2], [4.67, 6.73, 33.71], [-0.98, 8.35, 33.66], [-1.61, 11.49, 33.25], [1.51, 6.49, 33.23], [0.24, 2.22, 31.35], [-0.38, 10.48, 31.4], [-3.54, 10.34, 30.95], [2.25, 8.63, 30.77], [-1.16, 8.41, 30.4], [4.71, 6.72, 30.63], [-2.76, 7.09, 50.63], [2.82, 5.49, 50.83], [-0.22, 5.16, 50.63], [-6.1, 6.98, 50.43], [2.17, 3.34, 50.0], [-3.49, 5.0, 50.1], [0.33, 7.38, 48.21], [-5.33, 9.04, 48.16], [0.29, 2.13, 47.68], [-2.84, 7.15, 47.61], [-6.0, 6.9, 47.22], [-0.34, 5.25, 47.25], [0.93, 4.29, 45.37], [-2.21, 9.31, 45.37], [-5.37, 9.07, 44.9], [-2.23, 4.05, 44.9], [-2.85, 7.16, 44.43], [0.29, 2.14, 44.43], [-4.74, 11.23, 42.56], [-1.6, 6.21, 42.56], [-4.76, 5.97, 42.09], [0.92, 4.29, 42.09], [-2.24, 4.06, 41.63], [-5.38, 9.08, 41.63], [-4.12, 8.12, 39.76], [1.55, 6.45, 39.76], [-1.61, 6.21, 39.29], [-7.29, 7.89, 39.29], [0.91, 4.3, 38.82], [-4.77, 5.97, 38.82], [-0.97, 8.37, 36.95], [2.16, 3.35, 36.95], [-0.99, 3.11, 36.48], [-4.13, 8.13, 36.48], [-7.29, 7.89, 36.02], [-1.61, 6.22, 36.02], [-0.38, 5.29, 34.13], [-3.48, 10.26, 34.17], [2.14, 3.38, 33.69], [-3.52, 5.01, 33.64], [-4.16, 8.13, 33.21], [-1.02, 3.16, 33.21], [2.77, 5.58, 31.37], [-2.94, 7.08, 31.3], [-6.14, 6.98, 31.0], [-0.35, 5.31, 30.75], [-3.89, 5.05, 30.09], [2.13, 3.45, 30.56]], "largest_force_eV_per_A": 0.042}, "notes_on_the_results": {"warnings": ["The joined cell has next to no gap in r²SCAN, so the offsets depend on how the states there are filled."]}, "run_times": ["structure search with the learned potential PET-MAD and D3 (184 atoms): 328 s on 16 vCPUs (AMD EPYC).", "r²SCAN+rVV10 potentials and edges of a bulk crystal in our DFT code, 2 runs (6 to 8 atoms): 6 to 8 s each on 16 vCPUs (AMD EPYC).", "HSE06 band edges of a bulk crystal in our DFT code, 2 runs (6 to 8 atoms): 10 to 21 s each on 16 vCPUs (AMD EPYC).", "r²SCAN+rVV10 relaxation of a slab in our DFT code, 3 runs (88 to 184 atoms): 174 to 1,046 s each on 16 vCPUs (Intel Xeon).", "r²SCAN+rVV10 single point of a slab in our DFT code, 3 runs (88 to 184 atoms): 114 to 653 s each on 16 vCPUs (Intel Xeon)."]}